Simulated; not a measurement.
{"title": "Electromigration barriers: the Si interstitial in NiSi", "crystal": {"formula": "NiSi", "structure": "MnP type", "space group": "Pnma (62)", "r²SCAN conventional cell's edges in Å, and its angles": [5.111, 3.344, 5.57, 90.0, 90.0, 90.0]}, "method": "Plane-wave PAW DFT in our DFT code, in a periodic cell of 96 sites, at the perfect crystal's lattice at 0 K, with no spin–orbit coupling or zero-point energy. The learned potential PET-MAD proposed the starting structures, and gives none of the values. Structures and vibrations are r²SCAN's, without spin, with 0.25 eV of Gaussian smearing and k-points about 0.22 Å⁻¹ apart. Energies are single points on an interpolated mesh that is three times as fine, extrapolated from 0.15 eV of smearing to none, each with a search for lower electronic and magnetic states at 0.32 Å⁻¹. PBEsol and RPBE take those structures, scaled to their own volumes of the crystal. The smooth cutoff's middle is 480 eV in r²SCAN and 360 eV in the others. Each energy is corrected to zero pressure, by r²SCAN's stress and bulk modulus.", "lab_check": "This method missed its lab check. The main method differed from the measured values of 12 energies of vacancies' formation and migration by 12% on average; 5 elements' activation energies of self-diffusion by 3% on average; 5 elements' diffusion coefficients at high temperatures by a factor of 6.9 on average (all too low); 7 tracers' activation energies in compounds by 27% on average (5 too high); and 4 tracers' diffusion coefficients in compounds by a factor of 110 on average (all too low). Those are in Al, Co, Cu, Mo, MoSi2, Ni2Si, Ni3Al, NiAl, TiAl and W, and we found no firm value for Ru, Rh or Ir. Only the compounds' tracers were outside our limits. Compounds were taken as exactly stoichiometric, though a slight excess of one element can move their energies by more than these misses.", "our_tests": "In r²SCAN, in five or six crystals of high symmetry, cells of over twice the size moved 24 single defects' formation energies by 2% on average (0.13 eV at most), and 10 vacancies' barriers by 2% (0.08 eV). One of those cells' 9 searches for an interstitial missed its lowest form, by 0.2 eV. Denser k-points moved such energies by under 1% on average, and prefactors by up to threefold. A second search, on another potential, repeated 20 of 20 defects' barriers, and VASP's single points differed on 13 by under 1% on average (0.04 eV at most). A search can still miss a lower form or route. ", "about": "As this defect travels it carries 1 Si atom with it. A migration barrier is the highest saddle of the lowest route found on which the defect advances without end, over the lowest form that has the same atoms, which needn't lie on that route. How much it carries depends on its number too, so the activation energy adds its formation energy, with atoms taken from or given to the bulk. That is an effective energy at 300 °C, with the chemical potentials that the bulk's single defects set at the exact composition. Rates are from classical harmonic transition-state theory, with the forms in equilibrium with each other, and are poor for barriers under about 0.15 eV. All methods use r²SCAN's vibrations of all the free atoms, in which any mode under 1.0 THz counts as that, but for a saddle's unstable one. Diffusion is that of a walk on the listed hops. A hop with no prefactor of its own takes that of r²SCAN's limiting one, and a form with no vibrations of its own takes the entropy of r²SCAN's lowest. The walk's count of parallel paths can be threefold off. The temperatures stand for a working chip, an accelerated test and the hottest step in making its wiring, at zero pressure. The current's force isn't calculated here. Lengths are in Å, volumes in Å³, charges in e and moments in μB. Bader charges are rough, and are left out where the program found their basins unstable. In r²SCAN the Si interstitial rests at 0 K as Si on Ni's site and Ni interstitial, which is 0.71 eV lower, and its barrier counts from there.", "search": {"about": "The potential tried the extra atom's hops, alone and in exchange with a neighbour. The defect could have at most two further misplaced atoms or empty sites, within about 5 Å. It sought no saddle over 7 eV. r²SCAN screened the likely hops by single points, and refined the lowest routes by climbing-image elastic bands.", "on the potential": {"forms": 12, "elastic bands": 663}, "in r²SCAN": {"single points": 19, "relaxations": 4, "elastic bands": 3}}, "effective formation energy of its lowest form, eV": {"r²SCAN": 2.91, "PBEsol": 2.88, "RPBE": 2.59, "spread": "0.32 eV, or 11% of their mean size"}, "binding energy of form 1 against its parts far apart (Si on Ni's site and Ni interstitial), in eV, positive if bound": {"r²SCAN": 0.87, "PBEsol": 0.83, "RPBE": 0.81}, "supercell": [[0.0, 0.0, -11.1402], [0.0, 10.0322, -5.5701], [10.2218, 0.0, 5.5701]], "perfect crystal, in r²SCAN": {"Si": {"mean Bader charge": 0.53, "mean Bader volume": 11.7}, "Ni": {"mean Bader charge": -0.53, "mean Bader volume": 12.1}}, "forms, with energies over each method's lowest": [{"form": 1, "energy, eV": {"r²SCAN": 0.0, "PBEsol": 0.0, "RPBE": 0.0}, "in r²SCAN": {"parts": [{"part": "Si on Ni's site", "neighbours": {"Ni": "1 at 2.18, 1 at 2.41, 1 at 2.62", "Si": "2 at 2.29, 1 at 2.40, 1 at 2.46, 2 at 2.78"}, "Bader charge": 0.25, "Bader volume": 12.2}, {"part": "Ni interstitial", "neighbours": {"Si": "2 at 2.15, 2 at 2.18, 1 at 2.29", "Ni": "2 at 2.41, 1 at 2.46, 2 at 2.55"}, "Bader charge": -1.16, "Bader volume": 11.7}], "the parts' distances from each other, from an antisite's lattice site": [1.82], "structure": {"elements, in order": "Si49Ni48", "positions": [[0.8363, 0.8363, -5.2607], [1.6225, 2.8105, -2.3477], [4.1786, 2.4945, -0.4651], [3.523, 0.8362, -3.2633], [1.0218, 0.8364, -10.3632], [1.6587, 2.5383, -7.8786], [4.2023, 2.4911, -6.0303], [3.4719, 0.8362, -8.8321], [0.9235, 4.2214, -10.6545], [1.6649, 5.8388, -7.9091], [4.2337, 5.8394, -6.0328], [3.5022, 4.1823, -8.8103], [0.9276, 4.2438, -5.1763], [1.6646, 5.8652, -13.4787], [4.2337, 5.8649, -11.603], [3.5068, 4.1802, -3.267], [0.9274, 7.4606, -10.7463], [1.6223, 8.8933, -7.9173], [4.1787, 9.2096, -6.035], [3.5067, 7.5243, -8.8372], [0.9235, 7.4826, -5.0837], [1.6587, 9.1666, -13.4484], [4.2017, 9.2134, -11.6], [3.502, 7.5222, -3.24], [6.0495, 0.8358, -5.1318], [6.7448, 2.506, -2.3033], [9.2923, 2.5469, -0.5321], [8.5588, 0.8361, -3.2621], [6.0237, 0.836, 0.4547], [6.7741, 2.4933, -7.8958], [9.3063, 2.7, -5.9138], [8.6902, 0.8359, 2.2397], [6.0103, 4.1712, -5.096], [6.732, 5.8554, -2.3098], [9.2722, 5.8274, -0.4327], [8.5479, 4.212, -3.2313], [6.0161, 4.162, 0.4759], [6.7321, 5.8489, -7.8798], [9.2724, 5.8764, -6.0035], [8.5471, 4.1884, 2.326], [6.0102, 7.5332, -10.6661], [6.7449, 9.1982, -7.8734], [9.2923, 9.1576, -6.1022], [8.5482, 7.4924, -8.8014], [6.016, 7.5423, -5.0943], [6.774, 9.2108, -2.3257], [9.3065, 9.0031, -0.3435], [8.5473, 7.5156, -3.244], [-0.062, 0.8352, -1.3593], [2.5101, 2.5149, -4.5446], [5.0722, 2.4915, -3.8326], [2.5312, 0.8352, -1.0137], [0.0254, 0.8363, -7.3569], [2.5216, 2.5558, -10.0774], [5.0845, 2.4872, -9.4044], [2.5967, 0.8366, -6.65], [0.0357, 4.2343, -7.3337], [2.5437, 5.8456, -10.0862], [5.0718, 5.8513, -9.4061], [2.6227, 4.1954, -6.6274], [0.0116, 4.2738, -12.8645], [2.5437, 5.8588, -4.5159], [5.0717, 5.8531, -3.836], [2.6329, 4.2363, -1.0075], [0.0116, 7.429, -7.2941], [2.5091, 9.1901, -10.1142], [5.0722, 9.2127, -9.4024], [2.6328, 7.4674, -6.5774], [0.0359, 7.4704, -12.9037], [2.5215, 9.1485, -4.5071], [5.0844, 9.2171, -3.8343], [2.6225, 7.5091, -12.1973], [5.1349, 0.836, -1.7225], [7.6045, 2.5188, -4.4917], [10.1716, 2.5751, -3.7675], [7.7013, 0.8361, -1.058], [5.1686, 0.836, -7.3097], [7.6309, 2.4942, 1.0445], [10.1363, 2.671, 1.6157], [7.7623, 0.8358, -6.6637], [5.1561, 4.1719, -1.7204], [7.5925, 5.8563, -4.5077], [10.1747, 5.8697, -3.8337], [7.6846, 4.1871, -1.0482], [5.1645, 4.1575, -7.2931], [7.5924, 5.8481, -10.0777], [10.1747, 5.834, 1.7369], [7.6793, 4.1833, -6.6186], [5.156, 7.5324, -7.2905], [7.6047, 9.1854, -10.0618], [10.1716, 9.13, -9.3375], [7.6847, 7.5172, -6.6183], [5.1643, 7.547, -1.7228], [7.6309, 9.2097, -4.5256], [10.136, 9.0334, -3.9541], [7.6792, 7.5208, -1.0483], [1.2362, 0.8358, -3.1087]]}}}, {"form": 2, "energy, eV": {"r²SCAN": 0.71, "PBEsol": 0.73, "RPBE": 0.7}, "in r²SCAN": {"parts": [{"part": "Si interstitial", "neighbours": {"Ni": "1 at 2.24, 2 at 2.30, 2 at 2.34, 1 at 2.39", "Si": "4 at 2.27"}}]}}], "hops, with energies likewise": [{"hop": 1, "from form": 2, "to form": 2, "moves": ["Si goes 1.8 Å, from off the sites to Si's site", "Si goes 1.71 Å, from Si's site to off the sites"], "saddle, eV": {"r²SCAN": 1.14, "PBEsol": 1.12, "RPBE": 1.04}, "r²SCAN Vineyard prefactor from form 1, THz": 26.0}, {"hop": 2, "from form": 2, "to form": 2, "moves": ["Si goes 1.81 Å, from Si's site to off the sites", "Si goes 1.68 Å, from off the sites to Si's site"], "saddle, eV": {"r²SCAN": 1.68, "PBEsol": 1.66, "RPBE": 1.54}, "r²SCAN Vineyard prefactor from form 1, THz": 140.0}], "directions": {"along a": {"the hops in one period of r²SCAN's route, each in some orientation and sense": [2, 2], "limiting hop": {"r²SCAN": 2, "PBEsol": 2, "RPBE": 2}, "migration barrier, eV": {"r²SCAN": 1.68, "PBEsol": 1.66, "RPBE": 1.54, "spread": "0.14 eV, or 9% of their mean size"}, "form 1 isn't on this route, whose barrier from its own lowest form is, in eV": {"r²SCAN": 0.96, "PBEsol": 0.92, "RPBE": 0.84}, "activation energy, with its formation, eV": {"r²SCAN": 4.59, "PBEsol": 4.54, "RPBE": 4.12, "spread": "0.46 eV, or 10% of their mean size"}, "r²SCAN migration volume": -0.9, "rates": {"r²SCAN unstable mode, i THz": 4.5, "r²SCAN Vineyard prefactor from form 1, in the fixed cell, THz": 140.0, "prefactor with thermal expansion, as used, THz": 98.0, "log10 of the passages over one such saddle each way, per second, over the number of defects in the lowest form": {"100 °C": {"r²SCAN": -8.7, "PBEsol": -8.4, "RPBE": -6.8, "spread": 1.9}, "300 °C": {"r²SCAN": -0.8, "PBEsol": -0.6, "RPBE": 0.5, "spread": 1.3}, "400 °C": {"r²SCAN": 1.4, "PBEsol": 1.6, "RPBE": 2.5, "spread": 1.1}}}, "log10 of the defect's own diffusion coefficient at 300 °C, in cm²/s": {"r²SCAN": -15.9, "PBEsol": -15.8, "RPBE": -14.7}, "limiting saddle, in r²SCAN": {"moving atoms": [{"element": "Si", "off the straight line": 0.12, "neighbours": {"Ni": "1 at 2.13, 2 at 2.32, 1 at 2.62", "Si": "1 at 2.22, 2 at 2.27, 1 at 2.69"}, "Bader charge": 0.08, "Bader volume": 12.0}, {"element": "Si", "off the straight line": 0.04, "neighbours": {"Si": "1 at 2.22, 1 at 2.31, 2 at 2.43", "Ni": "2 at 2.23, 2 at 2.30, 1 at 2.45"}, "Bader charge": 0.43, "Bader volume": 10.1}], "structure": {"elements, in order": "Si49Ni48", "positions": [[0.935, 0.8467, -5.1071], [1.6811, 2.5081, -2.3731], [4.1814, 2.5081, -0.4637], [3.4986, 0.8311, -3.2591], [0.9038, 0.8489, -10.6977], [1.4292, 2.5082, -7.8532], [5.2748, 2.508, -5.7774], [3.4722, 0.7087, -8.9262], [0.9038, 4.1673, -10.6978], [1.6015, 5.8853, -7.9491], [4.2021, 5.8764, -5.9823], [3.4722, 4.3074, -8.9262], [0.935, 4.1695, -5.1072], [1.6488, 5.8505, -13.452], [4.1849, 5.8754, -11.6242], [3.4986, 4.1851, -3.259], [0.8928, 7.5471, -10.6804], [1.6488, 9.1978, -7.8818], [4.1849, 9.1729, -6.0542], [3.4367, 7.5107, -8.8044], [0.8929, 7.5012, -5.1102], [1.6015, 9.1631, -13.5191], [4.2021, 9.1719, -11.5524], [3.4366, 7.5376, -3.2342], [6.1445, 0.6001, -4.9202], [6.7909, 2.5081, -2.2437], [9.3231, 2.5081, -0.4711], [8.5492, 0.8191, -3.256], [6.0089, 0.8297, 0.4773], [6.8134, 2.5081, -7.9897], [9.2855, 2.5081, -6.0496], [8.5887, 0.8452, 2.31], [6.1444, 4.4159, -4.9201], [6.7624, 5.8811, -2.287], [9.3128, 5.8665, -0.4498], [8.5492, 4.1971, -3.256], [6.0089, 4.1865, 0.4773], [6.7721, 5.8636, -7.8983], [9.3199, 5.8314, -6.0622], [8.5886, 4.1709, 2.31], [6.0331, 7.5065, -10.702], [6.7625, 9.1673, -7.857], [9.3128, 9.1818, -6.02], [8.5991, 7.4815, -8.7955], [6.0331, 7.5418, -5.132], [6.7721, 9.1847, -2.3282], [9.3199, 9.2169, -0.492], [8.5991, 7.5668, -3.2254], [3.6717, 2.5081, 3.8334], [0.0539, 0.8564, -1.7527], [2.6371, 2.5082, -4.5826], [5.0917, 2.5081, -3.6599], [2.5919, 0.8401, -1.0704], [0.0021, 0.7993, -7.3054], [2.4944, 2.5081, -10.0841], [5.0023, 2.5081, -9.3585], [2.5479, 0.6983, -6.6615], [0.0021, 4.217, -7.3055], [2.4755, 5.9013, -10.1445], [5.0816, 5.892, -9.4203], [2.5479, 4.318, -6.6614], [0.054, 4.1598, -12.893], [2.5081, 5.8447, -4.5044], [5.0536, 5.9512, -3.7687], [2.592, 4.176, -1.0704], [0.0441, 7.5356, -7.304], [2.508, 9.2036, -10.0746], [5.0536, 9.0972, -9.3388], [2.5796, 7.4955, -6.6271], [0.0442, 7.5127, -12.8741], [2.4755, 9.147, -4.5743], [5.0816, 9.1562, -3.8503], [2.5796, 7.5527, -12.1972], [5.1519, 0.816, -1.7031], [7.5704, 2.5081, -4.5169], [10.1386, 2.5082, -3.8744], [7.7117, 0.8185, -1.039], [5.1677, 0.7555, -7.2925], [7.6246, 2.5081, 1.0142], [10.2042, 2.5081, 1.7154], [7.6805, 0.8532, -6.6264], [5.1519, 4.2003, -1.7031], [7.6873, 5.9401, -4.5004], [10.1623, 5.8519, -3.8682], [7.7116, 4.1977, -1.039], [5.1677, 4.2605, -7.2924], [7.6307, 5.8422, -10.0852], [10.1908, 5.8303, 1.7389], [7.6804, 4.1629, -6.6263], [5.1494, 7.4999, -7.2991], [7.6873, 9.1082, -10.0704], [10.1623, 9.1964, -9.4382], [7.7297, 7.5177, -6.61], [5.1494, 7.5485, -1.7289], [7.6307, 9.2061, -4.5151], [10.1908, 9.218, -3.8312], [7.7297, 7.5307, -1.0399]]}}}, "along b": {"the hops in one period of r²SCAN's route, each in some orientation and sense": [1, 1], "limiting hop": {"r²SCAN": 1, "PBEsol": 1, "RPBE": 1}, "migration barrier, eV": {"r²SCAN": 1.14, "PBEsol": 1.12, "RPBE": 1.04, "spread": "0.10 eV, or 9% of their mean size"}, "form 1 isn't on this route, whose barrier from its own lowest form is, in eV": {"r²SCAN": 0.42, "PBEsol": 0.38, "RPBE": 0.34}, "activation energy, with its formation, eV": {"r²SCAN": 4.04, "PBEsol": 4.0, "RPBE": 3.63, "spread": "0.42 eV, or 11% of their mean size"}, "r²SCAN migration volume": -0.2, "rates": {"r²SCAN unstable mode, i THz": 3.1, "r²SCAN Vineyard prefactor from form 1, in the fixed cell, THz": 26.0, "prefactor with thermal expansion, as used, THz": 24.0, "log10 of the passages over one such saddle each way, per second, over the number of defects in the lowest form": {"100 °C": {"r²SCAN": -2.0, "PBEsol": -1.7, "RPBE": -0.7, "spread": 1.3}, "300 °C": {"r²SCAN": 3.4, "PBEsol": 3.5, "RPBE": 4.2, "spread": 0.8}, "400 °C": {"r²SCAN": 4.9, "PBEsol": 5.0, "RPBE": 5.6, "spread": 0.7}}}, "log10 of the defect's own diffusion coefficient at 300 °C, in cm²/s": {"r²SCAN": -11.9, "PBEsol": -11.7, "RPBE": -11.0}, "limiting saddle, in r²SCAN": {"moving atoms": [{"element": "Si", "off the straight line": 0.03, "neighbours": {"Ni": "1 at 2.14, 1 at 2.19, 1 at 2.29, 1 at 2.32", "Si": "1 at 2.22, 1 at 2.30, 1 at 2.69"}}, {"element": "Si", "off the straight line": 0.17, "neighbours": {"Si": "1 at 2.22, 1 at 2.35, 1 at 2.37, 1 at 2.40", "Ni": "1 at 2.22, 1 at 2.25, 1 at 2.28, 1 at 2.30, 1 at 2.39"}}], "structure": {"elements, in order": "Si49Ni48", "positions": [[0.8509, 0.8256, -5.0344], [1.6428, 2.5278, -2.3093], [4.1745, 2.6552, -0.6137], [3.4825, 0.8295, -3.2656], [0.8975, 0.8371, -10.6859], [1.4299, 2.5661, -7.7264], [4.218, 2.5474, -5.9224], [3.8299, 0.7652, -10.3165], [0.8711, 4.1985, -10.6952], [1.62, 5.8292, -7.9327], [4.2096, 5.8295, -6.0144], [3.4728, 4.2415, -8.7733], [0.9044, 4.2006, -5.0789], [1.636, 5.887, -13.4673], [4.2018, 5.8729, -11.6056], [3.4604, 4.2137, -3.2579], [0.9148, 7.522, -10.6786], [1.6469, 9.1536, -7.8898], [4.1727, 8.9926, -6.2152], [3.4694, 7.4832, -8.8482], [0.8703, 7.4928, -5.1312], [1.6878, 9.215, -13.4747], [4.2082, 9.1951, -11.5805], [3.4751, 7.5178, -3.2097], [6.0469, 0.839, -5.0437], [6.7676, 2.507, -2.3077], [9.3154, 2.5146, -0.4622], [8.5844, 0.8224, -3.2605], [6.1771, 0.8251, 0.4981], [6.811, 2.5162, -7.8906], [9.3077, 2.5028, -6.0507], [8.5872, 0.827, 2.3217], [6.0496, 4.1844, -5.0802], [6.7749, 5.8766, -2.3313], [9.29, 5.8766, -0.4465], [8.5732, 4.1869, -3.2662], [6.0475, 4.2021, 0.4202], [6.787, 5.8215, -7.9046], [9.3131, 5.8655, -6.053], [8.5852, 4.1953, 2.3254], [6.0253, 7.5206, -10.6689], [6.7572, 9.1855, -7.8948], [9.3124, 9.1707, -6.0171], [8.5957, 7.5386, -8.8236], [6.0458, 7.4958, -5.1519], [6.7444, 9.1987, -2.3177], [9.3127, 9.197, -0.4666], [8.569, 7.5144, -3.2357], [3.4134, 1.5297, 2.8644], [0.0546, 0.829, -1.738], [2.5001, 2.5173, -4.4861], [5.0837, 2.5276, -3.788], [2.5993, 0.8173, -1.0637], [0.0144, 0.7984, -7.2783], [2.4985, 2.6313, -10.1069], [5.1132, 2.565, -9.4159], [2.535, 0.797, -6.4669], [0.0011, 4.2403, -7.2904], [2.5047, 5.8295, -10.1093], [5.0887, 5.8231, -9.4211], [2.5804, 4.2229, -6.5818], [0.041, 4.1875, -12.8777], [2.5097, 5.8829, -4.5117], [5.0807, 5.8696, -3.8423], [2.5711, 4.235, -1.0691], [0.0281, 7.5186, -7.307], [2.5153, 9.1782, -10.0648], [5.0736, 9.1734, -9.3947], [2.5675, 7.4313, -6.6602], [0.0531, 7.5477, -12.879], [2.4957, 9.0259, -4.5796], [5.0991, 9.1133, -3.8785], [2.6007, 7.5398, -12.1756], [5.1419, 0.8229, -1.7197], [7.6411, 2.5052, -4.5104], [10.1755, 2.5016, -3.8511], [7.7207, 0.8287, -1.0751], [5.2093, 0.8789, -7.213], [7.6417, 2.5291, 1.0536], [10.1745, 2.526, 1.7454], [7.7119, 0.8295, -6.6171], [5.1831, 4.2542, -1.7797], [7.6357, 5.8589, -4.5281], [10.1615, 5.8622, -3.8524], [7.7274, 4.1881, -1.0672], [5.1633, 4.1653, -7.2803], [7.6271, 5.863, -10.0845], [10.1715, 5.8598, 1.7452], [7.7174, 4.1785, -6.6119], [5.1923, 7.418, -7.3686], [7.632, 9.1915, -10.0918], [10.2116, 9.2085, -9.4114], [7.7262, 7.5141, -6.6387], [5.1589, 7.5382, -1.7244], [7.6368, 9.1643, -4.5149], [10.1701, 9.1664, -3.8146], [7.7026, 7.5382, -1.046]]}}}, "along c": {"the hops in one period of r²SCAN's route, each in some orientation and sense": [1, 1], "limiting hop": {"r²SCAN": 1, "PBEsol": 1, "RPBE": 1}, "energies and rates": "the same as along b", "log10 of the defect's own diffusion coefficient at 300 °C, in cm²/s": {"r²SCAN": -11.4, "PBEsol": -11.3, "RPBE": -10.6}}}, "for reference, copper's vacancy, calculated alike": {"migration barrier, eV": {"r²SCAN": 0.81, "PBEsol": 0.82, "RPBE": 0.69}, "activation energy, with its formation, eV": {"r²SCAN": 1.96, "PBEsol": 2.07, "RPBE": 1.68}}, "doubts": ["Some of these results are doubtful; see the notes after them."], "notes_on_the_results": {"doubts": ["The potential's search left paths untried or unsettled that might be lower."]}, "run_times": ["r²SCAN relaxation of the crystal, and its stresses in each functional, in our DFT code (8 atoms): 118 s on 16 vCPUs (AMD EPYC).", "r²SCAN relaxation in our DFT code, 5 runs (96 to 97 atoms): 10 to 12 s each on one H200.", "r²SCAN single point, with a search for lower electronic states, in our DFT code, 5 runs (96 to 97 atoms): 19 to 23 s each on one H200.", "PBEsol single point, with a search for lower electronic states, in our DFT code, 5 runs (96 to 97 atoms): 13 to 20 s each on one H200.", "RPBE single point, with a search for lower electronic states, in our DFT code, 5 runs (96 to 97 atoms): 12 to 17 s each on one H200.", "r²SCAN vibrations in our DFT code, 5 runs (96 to 97 atoms): 21 to 733 s each on one H200.", "search for forms and paths on a learned potential (97 atoms): 4,794 s on 16 vCPUs (AMD EPYC).", "r²SCAN single points on proposed structures in our DFT code, 4 runs (97 atoms): 10 to 21 s each on one H200.", "r²SCAN climbing-image elastic band in our DFT code, 3 runs (97 atoms): 21 to 34 s each on one H200."]}